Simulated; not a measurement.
{"formula": "La7Y5Nb4O28", "space_group": "Pm", "property": "band gap", "method": {"name": "HSE06, without phonons or spin–orbit coupling, but for the values that name the coupling", "program": "dft"}, "notes": ["Whether the gap is direct is left open, since the calculated cell is nearly 2 copies of a smaller one, whose bands it folds together."], "values": {"band_gap_eV": 4.47, "gap_type": null, "least_direct_gap_eV": null, "band_gap_with_spin_orbit_eV": 4.46}, "structure": {"cell": {"a": 6.581, "b": 7.7, "c": 12.609, "beta": 100.09}, "sites": [["La", "1a", 0, 0, 0], ["La", "1a", 0.2392, 0, 0.7635], ["La", "1a", 0.5055, 0, 0.4957], ["La", "2c", 0.2208, 0.2531, 0.2497], ["La", "2c", 0.7236, 0.2558, 0.749], ["Y", "1a", 0.7367, 0, 0.2625], ["Y", "1b", 0.2059, 0.5, 0.7298], ["Y", "1b", 0.4348, 0.5, 0.4953], ["Y", "1b", 0.7061, 0.5, 0.2293], ["Y", "1b", 0.9402, 0.5, 0.9978], ["Nb", "2c", 0.4743, 0.2544, 0.9992], ["Nb", "2c", 0.9686, 0.2554, 0.4946], ["O", "1a", 0.0167, 0, 0.1879], ["O", "1a", 0.3995, 0, 0.9713], ["O", "1a", 0.4332, 0, 0.3113], ["O", "1a", 0.5305, 0, 0.6823], ["O", "1a", 0.8955, 0, 0.4694], ["O", "1a", 0.9208, 0, 0.8152], ["O", "1b", 0.0044, 0.5, 0.1752], ["O", "1b", 0.068, 0.5, 0.525], ["O", "1b", 0.4301, 0.5, 0.314], ["O", "1b", 0.5023, 0.5, 0.6726], ["O", "1b", 0.5697, 0.5, 0.0363], ["O", "1b", 0.9325, 0.5, 0.8165], ["O", "2c", 0.0594, 0.2312, 0.6541], ["O", "2c", 0.1974, 0.2891, 0.0324], ["O", "2c", 0.2542, 0.232, 0.4573], ["O", "2c", 0.3806, 0.2903, 0.8423], ["O", "2c", 0.5747, 0.2164, 0.1545], ["O", "2c", 0.6925, 0.2919, 0.5261], ["O", "2c", 0.7579, 0.2367, 0.9589], ["O", "2c", 0.8749, 0.2811, 0.3379]], "relaxed_in": "r²SCAN", "starting_structure": "a guess, made by putting other elements into another crystal's structure, and relaxing or resizing it with learned potentials"}, "ground_state": {"method": "r²SCAN", "program": "dft", "energy_above_hull_meV_per_atom": 0, "band_gap_eV": 3.45, "magnetic_order": "none"}, "notes_on_the_results": {"notes": ["The gap with spin–orbit coupling is HSE06's, less the 0.01 eV that the coupling takes from the gap in r²SCAN on this structure.", "The remaining notes are on the crystal's structure and ground state.", "The crystal's relaxation began in space group P1 with 44 atoms in the primitive cell, and ended within 0.03 Å of the higher symmetry of space group Pm."], "on_the_method": {"known_error": "In our tests on 35 oxides of early transition metals to which it gave over 4 eV, HSE06's gap was always wider than the measured one, mostly an edge of absorption, by 1.0 eV on average."}}, "run_times": {"this_property": ["HSE06 single point with band energies (44 atoms, 12 k-points, bands at 7 k-points): 76 s on 32 vCPUs (AMD EPYC).", "r²SCAN+SOC single point with band energies (44 atoms, 18 k-points, with a search for the band edges over many further k-points): 6.3 min on 16 vCPUs (AMD EPYC).", "Together these used 2.3 vCPU-hours.", "Of these, the runs added for a study of the band edges with spin–orbit coupling (methods run: r²SCAN+SOC) used 1.7 vCPU-hours.", "A calculation may also rest on runs that weren't added for it."]}}